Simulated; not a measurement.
{"series": "OH replaced by X (4.6 per nm², or 2 for each (1×1) cell of the unreconstructed face), on hydroxylated monoclinic HfO₂(-111), with 2.3 terminal OH and 2.3 bridging OH per nm²", "what_changes": "the halogen X", "about": "These values are gathered from the members' own records, and the series may have further members that aren't given here. A pair of members is compared in the methods that have both. The methods disagree on it if two put it in opposite orders, each by more than any stated margin, and it's otherwise too close to tell if one is within that margin. Signs are counted likewise. A percentage is null where the mean size is within the margin. Agreement between methods doesn't show that they're right.", "quantities": [{"quantity": "the mean energy of OH(surface) + HX(g) → X(surface) + H₂O(g), in eV", "methods_and_checks": ["r²SCAN+rVV10, on the lowest structures that a search on learned potentials and DFT's relaxations found. A mean or a change counts from the starting surface. RPBE, rev-vdW-DF2 and HSE06 are single points on the r²SCAN+rVV10 structures and lattice, and of those only rev-vdW-DF2 has dispersion. The cell keeps the untreated lattice, so a modified layer can be strained. Energies have no zero-point, thermal or spin–orbit terms, and none is a barrier. These values haven't been checked against measurements."], "members": [{"member": "F", "note": "The added atoms lie on the surface, and break none of its back bonds.", "r²SCAN+rVV10": -0.44, "RPBE": -0.47, "rev-vdW-DF2": -0.39, "HSE06": -0.43}, {"member": "Cl", "note": "The added atoms lie on the surface, and break none of its back bonds.", "r²SCAN+rVV10": -0.29, "RPBE": -0.16, "rev-vdW-DF2": -0.24, "HSE06": -0.26}, {"member": "Br", "note": "The added atoms lie on the surface, and break none of its back bonds.", "r²SCAN+rVV10": -0.31, "RPBE": -0.12, "rev-vdW-DF2": -0.24, "HSE06": -0.26}], "agreement": {"margin": 0.03, "all methods": {"on_each_member's_sign": {"agree": 3, "disagree": 0}, "on_each_pair's_order": {"agree": 2, "disagree": 0, "too_close_to_tell": 1}}, "RPBE against r²SCAN+rVV10": {"on_each_member's_sign": {"agree": 3, "disagree": 0}, "on_each_pair's_order": {"agree": 2, "disagree": 0, "too_close_to_tell": 1}, "mean_difference": 0.0967, "mean_absolute_difference_as_percent_of_the_mean_size": 33.7, "mean_absolute_difference_in_changes_between_members_as_percent_of_their_mean_size": 146.7}, "rev-vdW-DF2 against r²SCAN+rVV10": {"on_each_member's_sign": {"agree": 3, "disagree": 0}, "on_each_pair's_order": {"agree": 2, "disagree": 0, "too_close_to_tell": 1}, "mean_difference": 0.0567, "mean_absolute_difference_as_percent_of_the_mean_size": 16.3, "mean_absolute_difference_in_changes_between_members_as_percent_of_their_mean_size": 13.3}, "HSE06 against r²SCAN+rVV10": {"on_each_member's_sign": {"agree": 3, "disagree": 0}, "on_each_pair's_order": {"agree": 2, "disagree": 0, "too_close_to_tell": 1}, "mean_difference": 0.03, "mean_absolute_difference_as_percent_of_the_mean_size": 8.7, "mean_absolute_difference_in_changes_between_members_as_percent_of_their_mean_size": 26.7}}}, {"quantity": "the rise of the vacuum level over the slab's inside, in eV", "methods_and_checks": ["r²SCAN+rVV10, on the lowest structures that a search on learned potentials and DFT's relaxations found. A mean or a change counts from the starting surface. RPBE, rev-vdW-DF2 and HSE06 are single points on the r²SCAN+rVV10 structures and lattice, and of those only rev-vdW-DF2 has dispersion. The cell keeps the untreated lattice, so a modified layer can be strained. Energies have no zero-point, thermal or spin–orbit terms, and none is a barrier. These values haven't been checked against measurements."], "members": [{"member": "F", "r²SCAN+rVV10": 0.36, "RPBE": 0.34, "rev-vdW-DF2": 0.37, "HSE06": 0.34}, {"member": "Cl", "r²SCAN+rVV10": 1.06, "RPBE": 1.05, "rev-vdW-DF2": 1.0, "HSE06": 1.05}, {"member": "Br", "r²SCAN+rVV10": 1.14, "RPBE": 1.11, "rev-vdW-DF2": 1.04, "HSE06": 1.13}], "agreement": {"margin": 0.03, "all methods": {"on_each_member's_sign": {"agree": 3, "disagree": 0}, "on_each_pair's_order": {"agree": 3, "disagree": 0}}, "RPBE against r²SCAN+rVV10": {"on_each_member's_sign": {"agree": 3, "disagree": 0}, "on_each_pair's_order": {"agree": 3, "disagree": 0}, "mean_difference": -0.02, "mean_absolute_difference_as_percent_of_the_mean_size": 2.3, "mean_absolute_difference_in_changes_between_members_as_percent_of_their_mean_size": 2.6}, "rev-vdW-DF2 against r²SCAN+rVV10": {"on_each_member's_sign": {"agree": 3, "disagree": 0}, "on_each_pair's_order": {"agree": 3, "disagree": 0}, "mean_difference": -0.05, "mean_absolute_difference_as_percent_of_the_mean_size": 6.6, "mean_absolute_difference_in_changes_between_members_as_percent_of_their_mean_size": 14.1}, "HSE06 against r²SCAN+rVV10": {"on_each_member's_sign": {"agree": 3, "disagree": 0}, "on_each_pair's_order": {"agree": 3, "disagree": 0}, "mean_difference": -0.0133, "mean_absolute_difference_as_percent_of_the_mean_size": 1.6, "mean_absolute_difference_in_changes_between_members_as_percent_of_their_mean_size": 1.3}}}, {"quantity": "the energy to take off HfX₄(g), in eV", "methods_and_checks": ["r²SCAN+rVV10. Each value is one local removal from the lowest structure that a search found, with ligands from within 5 Å. What stays behind was only relaxed, so a value is an upper bound, and can jump by several eV between members with the atom that was within reach and how well its hole heals. All the methods share those structures, so their agreement doesn't make such a jump a trend in etching. None has been checked against a measurement. RPBE, rev-vdW-DF2 and HSE06 are single points on the r²SCAN+rVV10 structures and lattice, and of those only rev-vdW-DF2 has dispersion. The cell keeps the untreated lattice, so a modified layer can be strained. Energies have no zero-point, thermal or spin–orbit terms, and none is a barrier."], "members": [{"member": "F", "note": "Bonds cut: 6 Hf–F and 6 Hf–O. It had none of its 4 ligands, and took 4 from other atoms.", "r²SCAN+rVV10": 8.95, "RPBE": 4.87, "rev-vdW-DF2": 7.66, "HSE06": 7.37}, {"member": "Cl", "note": "Bonds cut: 6 Hf–O and 8 Hf–Cl. It had none of its 4 ligands, and took 4 from other atoms.", "r²SCAN+rVV10": 8.06, "RPBE": 3.53, "rev-vdW-DF2": 6.91, "HSE06": 6.27}, {"member": "Br", "note": "Bonds cut: 6 Hf–O and 8 Hf–Br. It had none of its 4 ligands, and took 4 from other atoms.", "r²SCAN+rVV10": 8.15, "RPBE": 3.43, "rev-vdW-DF2": 6.97, "HSE06": 6.25}], "agreement": {"margin": 0.03, "all methods": {"on_each_member's_sign": {"agree": 3, "disagree": 0}, "on_each_pair's_order": {"agree": 2, "disagree": 1}}, "RPBE against r²SCAN+rVV10": {"on_each_member's_sign": {"agree": 3, "disagree": 0}, "on_each_pair's_order": {"agree": 2, "disagree": 1}, "mean_difference": -4.44, "mean_absolute_difference_as_percent_of_the_mean_size": 53.0, "mean_absolute_difference_in_changes_between_members_as_percent_of_their_mean_size": 71.9}, "rev-vdW-DF2 against r²SCAN+rVV10": {"on_each_member's_sign": {"agree": 3, "disagree": 0}, "on_each_pair's_order": {"agree": 3, "disagree": 0}, "mean_difference": -1.21, "mean_absolute_difference_as_percent_of_the_mean_size": 14.4, "mean_absolute_difference_in_changes_between_members_as_percent_of_their_mean_size": 15.7}, "HSE06 against r²SCAN+rVV10": {"on_each_member's_sign": {"agree": 3, "disagree": 0}, "on_each_pair's_order": {"agree": 2, "disagree": 0, "too_close_to_tell": 1}, "mean_difference": -1.76, "mean_absolute_difference_as_percent_of_the_mean_size": 20.9, "mean_absolute_difference_in_changes_between_members_as_percent_of_their_mean_size": 36.0}}}]}